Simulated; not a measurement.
{"material": "Fdd2 TiP₂S₆(100) on Pna2₁ ZnGeN₂(010)", "family": "junctions of semiconductors and insulators", "design": {"substrate": "ZnGeN2", "film": "TiP2S6", "fit": 1}, "method": "One abrupt interface between two stoichiometric slabs in vacuum, at 0 K, with the film strained to the substrate. Indices are on the axes of each space group's standard setting. Each crystal was relaxed beforehand in r²SCAN+rVV10 in VASP. The learned potential PET-MAD ranked its faces and endings, and with D3 chose the arrangement, and but for magnetic metals and some other magnets set the film's thinning and inner displacements and each slab's far face, which DFT holds as they are. r²SCAN+rVV10 in our DFT code (PAW, 480 eV, dipole correction) relaxed up to 6 Å on each side of the interface, and the same atoms of each slab alone, for up to three pairs of endings. The values are those of the pair with the highest work of separation less the cost of its two cuts, which is the potential's less what the bare slabs gain in DFT. Band edges are those of the unstrained bulk crystals in HSE06, plus any spin–orbit shift from r²SCAN in VASP, lined up by the atoms' potentials in each slab's middle, and followed to the interface along any field there.", "check_against_measurements": {"summary": "The valence offsets were compared with published measurements on 103 pairs, whatever face was measured, and the conduction offsets on 40, many of them derived from measured gaps. They were 0.91 and 0.93 eV off (root mean square). Half of the valence offsets were within 0.38 eV, but 19 missed by over 1 eV, and the worst by 3.9 eV. Sorted afterwards, those with a face that is said to be made neutral by a partly filled plane, or with a warning of a field, did no better than predicting no change, and those with a gap of over 6 eV were about 1.2 eV off. The work and the dipole are unchecked. About a fifth of the library was added after this comparison: most of its magnets, ordered alloys and semimetals, every crystal of over 24 atoms, and those with Pr, Nd or a noble gas.", "properties": {"valence offset": {"bar": "missed, with a mean error in a change of 0.92 eV, against a bar of 0.35 and 1.76 for predicting no change", "least_change_taken_as_resolved": "0.95 eV"}, "conduction offset": {"bar": "missed, with a mean error in a change of 0.70 eV, against a bar of 0.35 and 1.42 for predicting no change", "least_change_taken_as_resolved": "0.95 eV"}}}, "known_limit": "Our DFT code often warns that a k-mesh, which is shifted off Γ, lacks the crystal's symmetry. For 107 bulk crystals with that warning, the HSE06 gaps were within 0.1 eV of VASP's. Its effect on the slabs is untested.", "warnings": ["Nothing tests how far the two crystals would react in time, or whether this interface could be grown. Other faces, endings or oxygen contents can give very different values."], "caution": "Some of these results are doubtful; see the notes after them.", "substrate": {"formula": "ZnGeN2", "space_group": "Pna2_1", "lattice_lengths_A": [5.439, 6.42, 5.182], "face": "(010)", "cells_in_the_ending": 1, "outer_planes_before_relaxing": "ZnGeN₂, ZnGeN₂ at 1.7 Å", "on_the_relaxed_bare_face": "each element's outermost atom lies at a depth of 0.0 Å for N, 0.3 Å for Zn and 0.4 Å for Ge", "hse06_gap_eV": 3.26, "r2scan_rvv10_gap_without_spin_orbit_coupling_eV": 2.27, "spin_orbit_coupling_included": true, "bare_ionisation_energy_eV": 6.92, "bare_electron_affinity_eV": 3.66}, "film": {"formula": "TiP2S6", "space_group": "Fdd2", "lattice_lengths_A": [7.633, 11.07, 21.064], "face": "(100)", "cells_in_the_ending": 1, "outer_planes_before_relaxing": "S₂, P at 1.2 Å, TiS₄ at 2.0 Å, P₂ at 3.0 Å (the cut goes through a plane of TiS₆, and leaves it partly filled, with S₂)", "on_the_relaxed_bare_face": "each element's outermost atom lies at a depth of 0.0 Å for S, 1.1 Å for P and 2.1 Å for Ti", "note": "The lattice lengths are the unstrained crystal's, and the bare levels the strained film's.", "hse06_gap_eV": 2.33, "r2scan_rvv10_gap_without_spin_orbit_coupling_eV": 1.57, "spin_orbit_coupling_included": false, "bare_ionisation_energy_eV": 7.01, "bare_electron_affinity_eV": 4.69}, "fit": "1 cell of TiP₂S₆(100) on 4 of ZnGeN₂(010), with [010] along [100], in 112.7 Å² and 282 atoms; the film is strained by −1.6% and −1.7% in the plane and +1.3% along its normal", "values": {"valence_offset_eV": -0.34, "conduction_offset_eV": -1.28, "work_of_separation_J_per_m2": 0.65, "shortest_distance_across_A": 1.64, "interface_dipole_eV": -0.25, "alignment": "staggered (type II), with the lower conduction edge in TiP₂S₆ and the higher valence edge in ZnGeN₂"}, "standard_errors": {}, "definitions": {"valence_offset_eV": "The film's valence edge less the substrate's.", "conduction_offset_eV": "The film's conduction edge less the substrate's.", "work_of_separation_J_per_m2": "The energy to part the interface into two relaxed slabs, with the film still strained.", "shortest_distance_across_A": "The shortest distance between an atom of the substrate and one of the film.", "interface_dipole_eV": "How far joining raises the film's levels against the substrate's, from where a common vacuum level puts them."}, "search": ["the learned potential PET-MAD, with D3's dispersion, relaxed 64 placings of 2 pairs of endings, and has a work of separation of 0.68 J/m² for this one", "ZnGeN₂ ends, before relaxing and in one cell of its face, in ZnGeN₂, ZnGeN₂ at 1.7 Å", "TiP₂S₆ ends, before relaxing and in one cell of its face, in S₂, P at 1.2 Å, TiS₄ at 2.0 Å, P₂ at 3.0 Å (the cut goes through a plane of TiS₆, and leaves it partly filled, with S₂)"], "other_endings": ["in the same DFT with ZnGeN₂ ending in another arrangement of the same planes, which ranks 0.25 J/m² behind: valence offset +0.90 eV, conduction offset −0.04 eV, dipole +0.95 eV and work of separation 0.34 J/m², with a bare ionisation energy of 6.96 eV for ZnGeN₂ and S–N nearest across (its joined cell's furthest atom, of S, moved 2.59 Å; less sure, for a rearranged joined cell and a rearranged bare slab)"], "bonding": "shortest distance across 1.64 Å (P–N, the film's atom first); contacts within 1.17 times their covalent radii and 0.7 Å of both atoms' shortest: P–N 0.9 per nm² at 1.64 Å, S–Ge 1.8 per nm² at 2.22–2.33 Å", "structure": {"cell_A": [[0.0, 10.878, 0.0], [-10.364, -5.439, 0.0], [0.0, 0.0, 53.76]], "symbols": "N Zn Ge N N Ge Zn N N Zn Ge N N Ge Zn N N Zn Ge N N Ge Zn N N Zn Ge N N Ge Zn N N Zn Ge N N Ge Zn N N Zn Ge N N Ge Zn N N Zn Ge N N Ge Zn N N Zn Ge N N Ge Zn N N Zn Ge N N Ge Zn N N Zn Ge N N Ge Zn N N Zn Ge N N Ge Zn N N Zn Ge N N Ge Zn N N Zn Ge N N Ge Zn N N Zn Ge N N Ge Zn N N Zn Ge N N Ge Zn N N Zn Ge N N Ge Zn N N Zn Ge N N Ge Zn N N Zn Ge N N Ge Zn N N Zn Ge N N Ge Zn N N Zn Ge N N Ge Zn N N Zn Ge N N Ge Zn N N Zn Ge N N Ge Zn N N Zn Ge N N Ge Zn N N Zn Ge N N Ge Zn N S S P S S Ti S S P P S S S Ti S S S P P S S S Ti S S S P P S S S Ti S S S P P S S S Ti S S S P P S S S Ti S S S P P S S S Ti S S S P P S S S Ti S S S P P S S S Ti S S S P P S S Ti S S P S S", "substrate_atoms": 192, "positions_from_the_learned_potential_A": [[-4.48, 3.04, 6.89], [-5.3, 4.74, 7.21], [-2.81, 3.3, 7.3], [-2.02, 4.91, 7.14], [-2.01, 2.18, 8.52], [-2.6, 0.43, 8.62], [-5.19, 2.22, 8.57], [-4.46, 0.35, 8.73], [-1.87, 5.09, 10.15], [-2.6, 3.19, 10.28], [-0.01, 5.02, 10.26], [-4.63, 3.24, 10.33], [-4.62, 0.53, 11.75], [-0.0, 2.3, 11.84], [-2.59, 0.45, 11.85], [-1.86, 2.36, 11.94], [-4.45, 3.08, 13.36], [-5.18, 4.99, 13.45], [-2.59, 3.14, 13.45], [-2.03, 4.91, 13.55], [-2.03, 2.19, 14.96], [-2.59, 0.42, 15.05], [-5.18, 2.27, 15.06], [-4.45, 0.36, 15.15], [-1.86, 5.08, 16.57], [-2.59, 3.17, 16.66], [-0.0, 5.02, 16.66], [-4.62, 3.25, 16.76], [-4.62, 0.53, 18.17], [-0.0, 2.3, 18.26], [-2.59, 0.45, 18.27], [-1.86, 2.36, 18.36], [-4.45, 3.08, 19.78], [-5.18, 4.97, 19.86], [-2.59, 3.14, 19.87], [-2.03, 4.91, 19.96], [-2.04, 2.2, 21.38], [-2.58, 0.41, 21.45], [-5.17, 2.25, 21.48], [-4.45, 0.36, 21.53], [-1.88, 5.08, 23.0], [-2.62, 3.21, 23.14], [-0.02, 5.05, 23.1], [-4.67, 3.23, 23.24], [-4.64, 0.47, 24.51], [-0.18, 2.13, 24.35], [-2.7, 0.59, 24.49], [-1.87, 2.31, 24.72], [-4.48, 8.48, 6.89], [-5.3, -0.7, 7.21], [-2.81, 8.73, 7.3], [-2.02, -0.53, 7.14], [-2.01, 7.62, 8.52], [-2.6, 5.86, 8.62], [-5.19, 7.66, 8.57], [-4.46, 5.79, 8.73], [-1.87, -0.35, 10.15], [-2.6, 8.63, 10.28], [-0.01, 10.46, 10.26], [-4.63, -2.2, 10.33], [-4.62, 5.97, 11.75], [-0.0, 7.74, 11.84], [-2.59, 5.89, 11.85], [-1.86, 7.8, 11.94], [-4.45, 8.52, 13.36], [-5.18, -0.45, 13.45], [-2.59, 8.58, 13.45], [-2.03, -0.53, 13.55], [-2.03, 7.63, 14.96], [-2.59, 5.86, 15.05], [-5.18, 7.71, 15.06], [-4.45, 5.8, 15.15], [-1.86, -0.36, 16.57], [-2.59, 8.61, 16.66], [-0.0, 10.46, 16.66], [-4.62, -2.19, 16.76], [-4.62, 5.97, 18.17], [-0.0, 7.74, 18.26], [-2.59, 5.89, 18.27], [-1.86, 7.8, 18.36], [-4.45, 8.52, 19.78], [-5.18, -0.46, 19.85], [-2.59, 8.57, 19.88], [-2.03, -0.54, 19.95], [-2.04, 7.62, 21.37], [-2.6, 5.85, 21.47], [-5.18, 7.67, 21.43], [-4.46, 5.76, 21.55], [-1.84, -0.37, 22.96], [-2.56, 8.62, 23.14], [-10.34, 4.99, 23.08], [-4.59, -2.17, 23.13], [-4.58, 6.01, 24.51], [-0.12, 7.67, 24.59], [-2.66, 6.15, 24.56], [-1.86, 7.84, 24.78], [-9.66, -2.4, 6.89], [-0.12, 4.74, 7.21], [-7.99, -2.14, 7.3], [-7.2, -0.53, 7.14], [-7.19, -3.26, 8.52], [-7.78, 5.86, 8.62], [-0.0, 2.22, 8.57], [-9.64, 5.79, 8.73], [-7.05, -0.35, 10.15], [-7.78, -2.25, 10.28], [-5.19, -0.42, 10.26], [-9.81, -2.2, 10.33], [-9.8, -4.91, 11.75], [-5.18, 7.74, 11.84], [-7.77, 5.89, 11.85], [-7.04, -3.08, 11.94], [-9.63, -2.36, 13.36], [-10.36, -0.45, 13.45], [-7.77, -2.3, 13.45], [-7.21, -0.53, 13.55], [-7.21, -3.25, 14.96], [-7.77, 5.86, 15.05], [-10.36, -3.17, 15.06], [-9.63, 5.8, 15.15], [-7.04, -0.36, 16.57], [-7.77, -2.27, 16.66], [-5.18, -0.42, 16.66], [-9.8, -2.19, 16.76], [-9.8, -4.91, 18.17], [-5.18, 7.74, 18.26], [-7.77, 5.89, 18.27], [-7.04, -3.08, 18.36], [-9.63, -2.36, 19.78], [-0.01, 4.98, 19.86], [-7.77, -2.31, 19.88], [-7.22, -0.53, 19.97], [-7.21, -3.24, 21.39], [-7.78, 5.86, 21.48], [-0.01, 2.26, 21.44], [-9.63, 5.8, 21.55], [-7.05, -0.31, 22.99], [-7.78, -2.22, 23.14], [-5.19, -0.42, 23.04], [-9.77, -2.14, 23.17], [-9.73, -4.89, 24.52], [-5.38, 7.62, 24.36], [-7.8, 6.09, 24.69], [-7.04, -3.01, 24.79], [-9.66, 3.04, 6.89], [-0.12, 10.18, 7.21], [-7.99, 3.3, 7.3], [-7.2, 4.91, 7.14], [-7.19, 2.18, 8.52], [-7.78, 0.43, 8.62], [-0.0, 7.66, 8.57], [-9.64, 0.35, 8.73], [-7.05, 5.09, 10.15], [-7.78, 3.19, 10.28], [-5.19, 5.02, 10.26], [-9.81, 3.24, 10.33], [-9.8, 0.53, 11.75], [-5.18, 2.3, 11.84], [-7.77, 0.45, 11.85], [-7.04, 2.36, 11.94], [-9.63, 3.08, 13.36], [-10.36, 4.99, 13.45], [-7.77, 3.14, 13.45], [-7.21, 4.91, 13.55], [-7.21, 2.19, 14.96], [-7.77, 0.42, 15.05], [-10.36, 2.27, 15.06], [-9.63, 0.36, 15.15], [-7.04, 5.08, 16.57], [-7.77, 3.17, 16.66], [-5.18, 5.02, 16.66], [-9.8, 3.25, 16.76], [-9.8, 0.53, 18.17], [-5.18, 2.3, 18.26], [-7.77, 0.45, 18.27], [-7.04, 2.36, 18.36], [-9.63, 3.08, 19.78], [-10.36, 4.98, 19.86], [-7.77, 3.14, 19.88], [-7.21, 4.91, 19.97], [-7.21, 2.2, 21.4], [-7.8, 0.42, 21.46], [-0.01, 7.7, 21.47], [-9.65, 0.35, 21.55], [-7.05, 5.08, 23.01], [-7.8, 3.22, 23.07], [-5.19, 5.01, 23.1], [-9.77, 3.24, 23.15], [-9.77, 0.54, 24.55], [-5.17, 2.19, 24.69], [-7.88, 0.54, 24.58], [-7.05, 2.37, 24.99], [-3.48, 6.54, 46.87], [-0.1, 5.83, 46.65], [-1.9, 6.54, 45.8], [-8.43, 3.39, 45.38], [-1.29, 8.2, 44.77], [-9.66, 1.43, 44.79], [-1.96, 3.2, 44.87], [-5.13, 2.83, 45.05], [-1.88, 5.07, 44.11], [-6.96, 2.52, 44.3], [-0.11, 5.38, 43.11], [-3.36, 0.49, 43.28], [-7.54, 0.63, 43.91], [-3.59, 2.93, 43.12], [-7.03, 5.53, 42.88], [-3.47, 5.33, 42.89], [-0.04, 0.39, 42.99], [-6.96, 3.58, 42.34], [-1.79, 0.84, 42.07], [-5.31, 2.91, 41.39], [-8.56, -2.82, 41.29], [-1.98, 2.7, 41.31], [-8.78, 5.63, 41.2], [-1.94, 8.5, 41.02], [-8.61, 3.18, 41.27], [-5.22, -2.73, 41.04], [-1.79, -0.5, 40.31], [-6.96, -3.22, 40.13], [-0.04, -0.01, 39.39], [-3.37, 5.9, 39.34], [-7.14, 5.8, 39.38], [-3.6, 8.31, 39.24], [-7.13, 0.0, 39.12], [-3.37, -0.13, 39.14], [-0.05, 5.83, 39.11], [-6.96, -1.87, 38.39], [-1.78, 6.29, 38.17], [-5.23, -2.34, 37.46], [-8.55, 2.59, 37.42], [-1.96, 8.16, 37.44], [-8.78, 0.16, 37.32], [-1.96, 3.08, 37.18], [-8.55, -2.26, 37.23], [-5.22, 2.71, 37.17], [-1.79, 4.94, 36.44], [-6.96, 2.22, 36.26], [-0.04, 5.43, 35.53], [-3.37, 0.46, 35.47], [-7.14, 0.36, 35.52], [-3.6, 2.88, 35.38], [-7.13, 5.44, 35.25], [-3.37, 5.31, 35.27], [-0.05, 0.39, 35.24], [-6.96, 3.57, 34.53], [-1.78, 0.85, 34.31], [-5.23, 3.1, 33.59], [-8.55, -2.85, 33.56], [-1.96, 2.72, 33.57], [-8.78, 5.59, 33.45], [-1.96, 8.51, 33.31], [-8.55, 3.18, 33.36], [-5.22, -2.72, 33.3], [-1.79, -0.5, 32.57], [-6.96, -3.24, 32.39], [-0.05, -0.02, 31.65], [-3.4, 5.92, 31.64], [-7.1, 5.75, 31.7], [-3.6, 8.34, 31.52], [-7.24, -0.11, 31.19], [-3.37, -0.12, 31.38], [-0.14, 5.47, 31.3], [-6.97, -2.01, 30.57], [-1.81, 6.23, 30.45], [-5.2, -2.45, 29.68], [-9.01, 2.23, 29.4], [-1.85, 8.15, 29.82], [-8.94, -0.14, 29.46], [-2.82, 3.31, 29.36], [-8.54, -2.54, 29.42], [-5.92, 2.77, 29.56], [-2.02, 5.01, 28.62], [-7.33, 1.99, 28.28], [-0.24, 4.89, 27.68], [-7.22, 0.08, 27.64], [-4.68, 3.98, 27.98], [-6.73, 4.93, 26.76], [-3.42, 5.94, 27.48], [-7.61, 3.14, 26.33], [-4.08, 2.41, 26.6], [-9.62, 3.34, 26.42]], "relaxed_positions_A": [[-4.48, 3.04, 6.89], [-5.3, 4.74, 7.21], [-2.81, 3.3, 7.3], [-2.02, 4.91, 7.14], [-2.01, 2.18, 8.52], [-2.6, 0.43, 8.62], [-5.19, 2.22, 8.57], [-4.46, 0.35, 8.73], [-1.87, 5.09, 10.15], [-2.6, 3.19, 10.28], [-0.01, 5.02, 10.26], [-4.63, 3.24, 10.33], [-4.62, 0.53, 11.75], [-0.0, 2.3, 11.84], [-2.59, 0.45, 11.85], [-1.86, 2.36, 11.94], [-4.45, 3.08, 13.36], [-5.18, 4.99, 13.45], [-2.59, 3.14, 13.45], [-2.03, 4.91, 13.55], [-2.03, 2.19, 14.96], [-2.59, 0.42, 15.05], [-5.18, 2.27, 15.06], [-4.45, 0.36, 15.15], [-1.86, 5.08, 16.57], [-2.59, 3.17, 16.66], [-0.0, 5.02, 16.66], [-4.62, 3.25, 16.76], [-4.62, 0.53, 18.17], [-0.0, 2.3, 18.26], [-2.59, 0.45, 18.27], [-1.86, 2.36, 18.36], [-4.45, 3.08, 19.78], [-5.18, 4.98, 19.86], [-2.59, 3.14, 19.87], [-2.03, 4.91, 19.96], [-2.04, 2.2, 21.38], [-2.58, 0.42, 21.45], [-5.17, 2.25, 21.47], [-4.45, 0.36, 21.52], [-1.88, 5.09, 22.99], [-2.61, 3.22, 23.14], [-0.02, 5.05, 23.11], [-4.67, 3.24, 23.24], [-4.64, 0.47, 24.5], [-0.19, 2.15, 24.39], [-2.69, 0.59, 24.5], [-1.88, 2.32, 24.73], [-4.48, 8.48, 6.89], [-5.3, -0.7, 7.21], [-2.81, 8.73, 7.3], [-2.02, -0.53, 7.14], [-2.01, 7.62, 8.52], [-2.6, 5.86, 8.62], [-5.19, 7.66, 8.57], [-4.46, 5.79, 8.73], [-1.87, -0.35, 10.15], [-2.6, 8.63, 10.28], [-0.01, 10.46, 10.26], [-4.63, -2.2, 10.33], [-4.62, 5.97, 11.75], [-0.0, 7.74, 11.84], [-2.59, 5.89, 11.85], [-1.86, 7.8, 11.94], [-4.45, 8.52, 13.36], [-5.18, -0.45, 13.45], [-2.59, 8.58, 13.45], [-2.03, -0.53, 13.55], [-2.03, 7.63, 14.96], [-2.59, 5.86, 15.05], [-5.18, 7.71, 15.06], [-4.45, 5.8, 15.15], [-1.86, -0.36, 16.57], [-2.59, 8.61, 16.66], [-0.0, 10.46, 16.66], [-4.62, -2.19, 16.76], [-4.62, 5.97, 18.17], [-0.0, 7.74, 18.26], [-2.59, 5.89, 18.27], [-1.86, 7.8, 18.36], [-4.45, 8.52, 19.78], [-5.18, -0.46, 19.85], [-2.59, 8.57, 19.88], [-2.02, -0.54, 19.95], [-2.04, 7.62, 21.37], [-2.6, 5.85, 21.47], [-5.17, 7.67, 21.44], [-4.46, 5.76, 21.56], [-1.85, -0.37, 22.96], [-2.56, 8.62, 23.14], [-10.35, 5.01, 23.09], [-4.6, -2.17, 23.13], [-4.59, 6.02, 24.52], [-0.12, 7.68, 24.59], [-2.66, 6.15, 24.55], [-1.87, 7.86, 24.8], [-9.66, -2.4, 6.89], [-0.12, 4.74, 7.21], [-7.99, -2.14, 7.3], [-7.2, -0.53, 7.14], [-7.19, -3.26, 8.52], [-7.78, 5.86, 8.62], [-0.0, 2.22, 8.57], [-9.64, 5.79, 8.73], [-7.05, -0.35, 10.15], [-7.78, -2.25, 10.28], [-5.19, -0.42, 10.26], [-9.81, -2.2, 10.33], [-9.8, -4.91, 11.75], [-5.18, 7.74, 11.84], [-7.77, 5.89, 11.85], [-7.04, -3.08, 11.94], [-9.63, -2.36, 13.36], [-10.36, -0.45, 13.45], [-7.77, -2.3, 13.45], [-7.21, -0.53, 13.55], [-7.21, -3.25, 14.96], [-7.77, 5.86, 15.05], [-10.36, -3.17, 15.06], [-9.63, 5.8, 15.15], [-7.04, -0.36, 16.57], [-7.77, -2.27, 16.66], [-5.18, -0.42, 16.66], [-9.8, -2.19, 16.76], [-9.8, -4.91, 18.17], [-5.18, 7.74, 18.26], [-7.77, 5.89, 18.27], [-7.04, -3.08, 18.36], [-9.63, -2.36, 19.78], [-0.01, 4.98, 19.86], [-7.77, -2.31, 19.88], [-7.21, -0.53, 19.97], [-7.21, -3.24, 21.39], [-7.78, 5.87, 21.48], [-0.01, 2.26, 21.45], [-9.64, 5.8, 21.55], [-7.05, -0.32, 22.98], [-7.78, -2.22, 23.14], [-5.19, -0.42, 23.03], [-9.78, -2.14, 23.18], [-9.75, -4.88, 24.53], [-5.38, 7.64, 24.39], [-7.82, 6.11, 24.66], [-7.05, -2.99, 24.81], [-9.66, 3.04, 6.89], [-0.12, 10.18, 7.21], [-7.99, 3.3, 7.3], [-7.2, 4.91, 7.14], [-7.19, 2.18, 8.52], [-7.78, 0.43, 8.62], [-0.0, 7.66, 8.57], [-9.64, 0.35, 8.73], [-7.05, 5.09, 10.15], [-7.78, 3.19, 10.28], [-5.19, 5.02, 10.26], [-9.81, 3.24, 10.33], [-9.8, 0.53, 11.75], [-5.18, 2.3, 11.84], [-7.77, 0.45, 11.85], [-7.04, 2.36, 11.94], [-9.63, 3.08, 13.36], [-10.36, 4.99, 13.45], [-7.77, 3.14, 13.45], [-7.21, 4.91, 13.55], [-7.21, 2.19, 14.96], [-7.77, 0.42, 15.05], [-10.36, 2.27, 15.06], [-9.63, 0.36, 15.15], [-7.04, 5.08, 16.57], [-7.77, 3.17, 16.66], [-5.18, 5.02, 16.66], [-9.8, 3.25, 16.76], [-9.8, 0.53, 18.17], [-5.18, 2.3, 18.26], [-7.77, 0.45, 18.27], [-7.04, 2.36, 18.36], [-9.63, 3.08, 19.78], [-10.36, 4.98, 19.86], [-7.77, 3.14, 19.87], [-7.21, 4.91, 19.98], [-7.21, 2.2, 21.39], [-7.8, 0.43, 21.46], [-0.01, 7.7, 21.47], [-9.65, 0.36, 21.55], [-7.06, 5.08, 23.02], [-7.8, 3.23, 23.05], [-5.2, 5.02, 23.11], [-9.78, 3.25, 23.16], [-9.77, 0.55, 24.56], [-5.17, 2.19, 24.67], [-7.87, 0.54, 24.57], [-7.04, 2.38, 24.99], [-3.46, 6.51, 46.9], [-0.08, 5.81, 46.69], [-1.88, 6.52, 45.83], [-8.41, 3.37, 45.41], [-1.27, 8.18, 44.8], [-9.64, 1.41, 44.82], [-1.94, 3.17, 44.9], [-5.11, 2.81, 45.08], [-1.86, 5.04, 44.14], [-6.94, 2.5, 44.33], [-0.1, 5.36, 43.15], [-3.34, 0.46, 43.31], [-7.52, 0.61, 43.94], [-3.57, 2.91, 43.15], [-7.01, 5.5, 42.91], [-3.45, 5.31, 42.93], [-0.02, 0.37, 43.02], [-6.94, 3.56, 42.37], [-1.78, 0.82, 42.1], [-5.29, 2.89, 41.42], [-8.54, -2.84, 41.33], [-1.96, 2.68, 41.34], [-8.76, 5.61, 41.23], [-1.92, 8.48, 41.06], [-8.59, 3.16, 41.3], [-5.21, -2.75, 41.07], [-1.77, -0.52, 40.34], [-6.95, -3.24, 40.16], [-0.02, -0.04, 39.43], [-3.35, 5.87, 39.37], [-7.12, 5.77, 39.42], [-3.58, 8.29, 39.27], [-7.11, -0.02, 39.15], [-3.35, -0.16, 39.17], [-0.03, 5.81, 39.14], [-6.94, -1.89, 38.43], [-1.76, 6.27, 38.2], [-5.21, -2.36, 37.49], [-8.53, 2.56, 37.46], [-1.94, 8.14, 37.47], [-8.76, 0.13, 37.35], [-1.94, 3.05, 37.21], [-8.53, -2.28, 37.26], [-5.2, 2.69, 37.2], [-1.77, 4.92, 36.47], [-6.95, 2.2, 36.29], [-0.02, 5.4, 35.56], [-3.35, 0.44, 35.51], [-7.12, 0.33, 35.55], [-3.58, 2.85, 35.41], [-7.11, 5.42, 35.29], [-3.35, 5.28, 35.3], [-0.03, 0.37, 35.27], [-6.94, 3.55, 34.56], [-1.76, 0.83, 34.34], [-5.21, 3.08, 33.62], [-8.53, -2.87, 33.59], [-1.94, 2.7, 33.6], [-8.76, 5.57, 33.48], [-1.94, 8.49, 33.35], [-8.53, 3.16, 33.39], [-5.2, -2.75, 33.33], [-1.77, -0.52, 32.6], [-6.94, -3.26, 32.42], [-0.02, -0.05, 31.68], [-3.4, 5.9, 31.63], [-7.1, 5.73, 31.71], [-3.57, 8.32, 31.54], [-7.24, -0.11, 31.25], [-3.35, -0.13, 31.42], [-0.12, 5.52, 31.33], [-6.96, -2.01, 30.61], [-1.8, 6.22, 30.44], [-5.19, -2.42, 29.72], [-8.96, 2.25, 29.42], [-1.87, 8.14, 29.81], [-8.91, -0.13, 29.49], [-2.79, 3.29, 29.38], [-8.53, -2.53, 29.46], [-5.87, 2.73, 29.57], [-2.0, 4.98, 28.63], [-7.3, 2.0, 28.29], [-0.21, 4.9, 27.71], [-7.22, 0.07, 27.67], [-4.66, 3.95, 27.96], [-6.66, 4.91, 26.76], [-3.38, 5.9, 27.45], [-7.59, 3.14, 26.34], [-4.11, 2.34, 26.62], [-9.59, 3.37, 26.43]], "largest_force_eV_per_A": 0.062}, "notes_on_the_results": {"warnings": ["TiP₂S₆'s bare levels, and so the dipole, are those of its partly filled plane, and may be far from a real surface's. So may the line-up, where the crystals hardly bond.", "The joined cell has rearranged, moving an atom of Ti in TiP₂S₆ by 1.6 Å, and another search could end elsewhere.", "The crystals have begun to react or mix, and the values include that. These atoms have lost at least half of their shortest bonds to their own crystal, and are bonded to the other: 1 S of TiP₂S₆ (from P to Ge).", "Alone, the slab of TiP₂S₆ has rearranged, moving an atom of Ti by 1.6 Å, much as in the joined cell. Its bare levels are that slab's, and the work is measured against it."]}, "run_times": ["structure search with the learned potential PET-MAD and D3 (282 atoms): 862 s on 16 vCPUs (Intel Xeon).", "r²SCAN+rVV10 potentials and edges of a bulk crystal in our DFT code, 2 runs (16 to 18 atoms): 10 to 48 s each on 16 vCPUs (AMD EPYC, Intel Xeon).", "HSE06 band edges of a bulk crystal in our DFT code, 2 runs (16 to 18 atoms): 16 to 22 s each on 16 vCPUs (AMD EPYC).", "r²SCAN+rVV10 relaxation of a slab in our DFT code, 5 runs (90 to 282 atoms): 97 to 1,387 s each on 16 vCPUs (AMD EPYC).", "r²SCAN+rVV10 single point of a slab in our DFT code, 5 runs (90 to 282 atoms): 38 to 399 s each on 16 vCPUs (AMD EPYC)."]}